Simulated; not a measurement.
{"material": "Pmn2₁ Cu₃PSe₄(010) on R-3m YOF(0001)", "family": "junctions of semiconductors and insulators", "design": {"substrate": "YOF", "film": "Cu3PSe4", "fit": 1}, "method": "One abrupt interface between two stoichiometric slabs in vacuum, at 0 K, with the film strained to the substrate. Indices are on the axes of each space group's standard setting. Each crystal was relaxed beforehand in r²SCAN+rVV10 in VASP. The learned potential PET-MAD ranked its faces and endings, and with D3 chose the arrangement, and but for magnetic metals and some other magnets set the film's thinning and inner displacements and each slab's far face, which DFT holds as they are. r²SCAN+rVV10 in our DFT code (PAW, 480 eV, dipole correction) relaxed up to 6 Å on each side of the interface, and the same atoms of each slab alone, for up to three pairs of endings. The values are those of the pair with the highest work of separation less the cost of its two cuts, which is the potential's less what the bare slabs gain in DFT. Band edges are those of the unstrained bulk crystals in HSE06, plus any spin–orbit shift from r²SCAN in VASP, lined up by the atoms' potentials in each slab's middle, and followed to the interface along any field there.", "check_against_measurements": {"summary": "The valence offsets were compared with published measurements on 103 pairs, whatever face was measured, and the conduction offsets on 40, many of them derived from measured gaps. They were 0.91 and 0.93 eV off (root mean square). Half of the valence offsets were within 0.38 eV, but 19 missed by over 1 eV, and the worst by 3.9 eV. Sorted afterwards, those with a face that is said to be made neutral by a partly filled plane, or with a warning of a field, did no better than predicting no change, and those with a gap of over 6 eV were about 1.2 eV off. The work and the dipole are unchecked. About a fifth of the library was added after this comparison: most of its magnets, ordered alloys and semimetals, every crystal of over 24 atoms, and those with Pr, Nd or a noble gas.", "properties": {"valence offset": {"bar": "missed, with a mean error in a change of 0.92 eV, against a bar of 0.35 and 1.76 for predicting no change", "least_change_taken_as_resolved": "0.95 eV"}, "conduction offset": {"bar": "missed, with a mean error in a change of 0.70 eV, against a bar of 0.35 and 1.42 for predicting no change", "least_change_taken_as_resolved": "0.95 eV"}}}, "known_limit": "Our DFT code often warns that a k-mesh, which is shifted off Γ, lacks the crystal's symmetry. For 107 bulk crystals with that warning, the HSE06 gaps were within 0.1 eV of VASP's. Its effect on the slabs is untested.", "warnings": ["Nothing tests how far the two crystals would react in time, or whether this interface could be grown. Other faces, endings or oxygen contents can give very different values."], "substrate": {"formula": "YOF", "space_group": "R-3m", "lattice_lengths_A": [3.786, 3.786, 18.832], "face": "(0001)", "cells_in_the_ending": 1, "outer_planes_before_relaxing": "F, Y at 1.0 Å, O at 1.6 Å", "on_the_relaxed_bare_face": "each element's outermost atom lies at a depth of 0.0 Å for F, 1.1 Å for Y and 1.6 Å for O", "hse06_gap_eV": 6.66, "r2scan_rvv10_gap_without_spin_orbit_coupling_eV": 5.47, "spin_orbit_coupling_included": true, "bare_ionisation_energy_eV": 7.54, "bare_electron_affinity_eV": 0.88}, "film": {"formula": "Cu3PSe4", "space_group": "Pmn2_1", "lattice_lengths_A": [7.638, 6.639, 6.357], "face": "(010)", "cells_in_the_ending": 1, "outer_planes_before_relaxing": "Cu₂Se₂, CuPSe₂ at 1.2 Å", "on_the_relaxed_bare_face": "each element's outermost atom lies at a depth of 0.0 Å for Se, 0.9 Å for Cu and 1.1 Å for P", "note": "The lattice lengths are the unstrained crystal's, and the bare levels the strained film's.", "hse06_gap_eV": 1.07, "r2scan_rvv10_gap_without_spin_orbit_coupling_eV": 0.37, "spin_orbit_coupling_included": true, "bare_ionisation_energy_eV": 5.27, "bare_electron_affinity_eV": 4.2}, "fit": "1 cell of Cu₃PSe₄(010) on 4 of YOF(0001), with [001] along [10-10], in 49.7 Å² and 136 atoms; the film is strained by +3.2% and −0.9% in the plane and −0.6% along its normal", "values": {"valence_offset_eV": 2.04, "conduction_offset_eV": -3.55, "work_of_separation_J_per_m2": 0.35, "shortest_distance_across_A": 3.05, "interface_dipole_eV": -0.23, "alignment": "straddling (type I), with the lower conduction edge in Cu₃PSe₄ and the higher valence edge in Cu₃PSe₄"}, "standard_errors": {}, "definitions": {"valence_offset_eV": "The film's valence edge less the substrate's.", "conduction_offset_eV": "The film's conduction edge less the substrate's.", "work_of_separation_J_per_m2": "The energy to part the interface into two relaxed slabs, with the film still strained.", "shortest_distance_across_A": "The shortest distance between an atom of the substrate and one of the film.", "interface_dipole_eV": "How far joining raises the film's levels against the substrate's, from where a common vacuum level puts them."}, "search": ["the learned potential PET-MAD, with D3's dispersion, relaxed 32 placings, and has a work of separation of 0.43 J/m² for this one", "YOF ends, before relaxing and in one cell of its face, in F, Y at 1.0 Å, O at 1.6 Å", "Cu₃PSe₄ ends, before relaxing and in one cell of its face, in Cu₂Se₂, CuPSe₂ at 1.2 Å"], "other_endings": [], "bonding": "shortest distance across 3.05 Å (Se–F, the film's atom first); contacts within 1.17 times their covalent radii and 0.7 Å of both atoms' shortest: Se–Y 4.0 per nm² at 3.29 Å", "structure": {"cell_A": [[0.0, 6.558, 0.0], [-7.572, 0.0, 0.0], [0.0, 0.0, 57.6]], "symbols": "F Y O O Y F F Y O O Y F F Y O O Y F F Y O O Y F F Y O O Y F F Y O O Y F F Y O O Y F F Y O O Y F F Y O O Y F F Y O O Y F F Y O O Y F F Y O O Y F Se Se Cu Cu Se P Cu Se Se Cu P Se Cu Cu Se Se Se Se Cu Cu Se P Cu Se Se Cu P Se Cu Cu Se Se Se Se Cu Cu Se P Cu Se Se Cu P Se Cu Cu Se Se Se Se Cu Cu Se P Cu Se Se Cu P Se Cu Cu Se Se", "substrate_atoms": 72, "positions_from_the_learned_potential_A": [[-1.89, 1.1, 6.84], [-3.79, 2.19, 7.9], [-3.78, 0.0, 8.47], [-3.79, 2.19, 10.16], [-5.68, 3.28, 10.72], [-1.89, 1.09, 11.78], [-1.89, 3.28, 13.14], [-1.89, 1.09, 14.18], [-3.79, 2.19, 14.74], [-1.89, 1.09, 16.46], [-3.79, 2.19, 17.01], [-3.79, 0.0, 18.06], [-3.79, 2.19, 19.45], [-5.68, 3.28, 20.49], [-1.89, 1.09, 21.05], [-1.91, 3.27, 22.73], [-1.89, 1.1, 23.32], [-3.79, 2.24, 24.43], [-3.78, 4.38, 6.84], [-5.68, 5.46, 7.9], [-5.68, 3.28, 8.47], [-5.68, 5.47, 10.16], [-0.0, 0.0, 10.72], [-3.79, 4.37, 11.78], [-3.79, 6.56, 13.14], [-3.79, 4.37, 14.18], [-5.68, 5.46, 14.74], [-3.79, 4.37, 16.46], [-5.68, 5.46, 17.01], [-5.68, 3.28, 18.06], [-5.68, 5.46, 19.45], [-0.0, 0.0, 20.49], [-3.79, 4.39, 21.05], [-3.79, 0.02, 22.76], [-3.79, 4.38, 23.3], [-5.65, 5.41, 24.39], [-5.68, 1.1, 6.84], [-7.57, 2.19, 7.9], [-7.57, 0.0, 8.47], [-7.57, 2.19, 10.16], [-1.89, 3.28, 10.72], [-5.68, 1.09, 11.78], [-5.68, 3.28, 13.14], [-5.68, 1.09, 14.18], [-7.57, 2.19, 14.74], [-5.68, 1.09, 16.46], [-7.57, 2.19, 17.01], [-7.57, 0.0, 18.06], [-0.0, 2.19, 19.45], [-1.89, 3.28, 20.49], [-5.69, 1.09, 21.05], [-5.67, 3.27, 22.73], [-5.69, 1.1, 23.32], [-0.0, 2.25, 24.31], [-7.57, 4.38, 6.84], [-1.89, 5.46, 7.9], [-1.89, 3.28, 8.47], [-1.89, 5.47, 10.16], [-3.79, 0.0, 10.72], [-7.57, 4.37, 11.78], [-0.0, 6.56, 13.14], [-7.57, 4.37, 14.18], [-1.89, 5.46, 14.74], [-0.0, 4.37, 16.46], [-1.89, 5.46, 17.01], [-1.89, 3.28, 18.06], [-1.89, 5.46, 19.45], [-3.79, 0.01, 20.49], [-0.0, 4.37, 21.06], [-0.0, 0.0, 22.77], [-0.0, 4.37, 23.3], [-1.92, 5.41, 24.39], [-5.6, 4.58, 50.76], [-1.97, 4.59, 50.75], [-5.69, 0.16, 49.86], [-1.9, 0.17, 49.86], [-3.79, 1.54, 49.93], [-3.78, 3.83, 49.66], [-7.56, 4.0, 49.47], [-0.0, 1.46, 49.36], [-3.79, 4.65, 47.53], [-3.79, 0.54, 47.71], [-0.01, 0.57, 47.3], [-0.01, 4.83, 47.23], [-5.64, 3.74, 46.35], [-1.94, 3.74, 46.35], [-5.73, 1.34, 46.27], [-1.85, 1.35, 46.27], [-5.63, 4.63, 44.12], [-1.94, 4.63, 44.13], [-5.7, 0.47, 44.03], [-1.86, 0.48, 44.03], [-3.79, 1.54, 43.08], [-3.79, 3.84, 43.04], [-0.0, 3.83, 42.9], [-7.57, 1.4, 42.85], [-3.79, 4.68, 40.94], [-3.79, 0.56, 40.89], [-0.01, 0.56, 40.76], [-0.0, 4.81, 40.71], [-5.65, 3.75, 39.76], [-1.92, 3.75, 39.76], [-5.73, 1.34, 39.67], [-1.85, 1.35, 39.67], [-5.63, 4.63, 37.52], [-1.94, 4.63, 37.53], [-5.7, 0.47, 37.43], [-1.86, 0.48, 37.43], [-3.79, 1.54, 36.48], [-3.79, 3.84, 36.44], [-0.0, 3.83, 36.3], [-7.57, 1.4, 36.25], [-3.79, 4.68, 34.34], [-3.79, 0.56, 34.29], [-0.01, 0.56, 34.16], [-0.0, 4.81, 34.11], [-5.65, 3.75, 33.16], [-1.92, 3.75, 33.16], [-5.73, 1.34, 33.07], [-1.85, 1.35, 33.07], [-5.68, 4.59, 30.9], [-1.89, 4.6, 30.9], [-5.73, 0.42, 30.85], [-1.85, 0.43, 30.85], [-3.79, 1.55, 30.02], [-3.79, 3.84, 29.91], [-0.01, 3.78, 29.42], [-0.0, 1.34, 29.67], [-3.79, 4.7, 27.83], [-3.78, 0.57, 27.84], [-0.0, 0.55, 27.55], [-0.01, 4.84, 27.2], [-5.71, 3.49, 27.32], [-1.87, 3.49, 27.32], [-5.7, 1.32, 26.58], [-1.88, 1.32, 26.57]], "relaxed_positions_A": [[-1.89, 1.1, 6.84], [-3.79, 2.19, 7.9], [-3.78, 0.0, 8.47], [-3.79, 2.19, 10.16], [-5.68, 3.28, 10.72], [-1.89, 1.09, 11.78], [-1.89, 3.28, 13.14], [-1.89, 1.09, 14.18], [-3.79, 2.19, 14.74], [-1.89, 1.09, 16.46], [-3.79, 2.19, 17.01], [-3.79, 0.0, 18.06], [-3.79, 2.19, 19.42], [-5.68, 3.28, 20.46], [-1.89, 1.09, 21.03], [-1.91, 3.27, 22.7], [-1.89, 1.1, 23.29], [-3.79, 2.24, 24.38], [-3.78, 4.38, 6.84], [-5.68, 5.46, 7.9], [-5.68, 3.28, 8.47], [-5.68, 5.47, 10.16], [-0.0, 0.0, 10.72], [-3.79, 4.37, 11.78], [-3.79, 6.56, 13.14], [-3.79, 4.37, 14.18], [-5.68, 5.46, 14.74], [-3.79, 4.37, 16.46], [-5.68, 5.46, 17.01], [-5.68, 3.28, 18.06], [-5.68, 5.46, 19.42], [-0.0, -0.0, 20.47], [-3.79, 4.38, 21.02], [-3.79, 0.02, 22.74], [-3.79, 4.37, 23.27], [-5.66, 5.4, 24.35], [-5.68, 1.1, 6.84], [-7.57, 2.19, 7.9], [-7.57, 0.0, 8.47], [-7.57, 2.19, 10.16], [-1.89, 3.28, 10.72], [-5.68, 1.09, 11.78], [-5.68, 3.28, 13.14], [-5.68, 1.09, 14.18], [-7.57, 2.19, 14.74], [-5.68, 1.09, 16.46], [-7.57, 2.19, 17.01], [-7.57, 0.0, 18.06], [-0.0, 2.19, 19.42], [-1.89, 3.28, 20.46], [-5.68, 1.09, 21.03], [-5.67, 3.27, 22.7], [-5.68, 1.1, 23.29], [-0.0, 2.25, 24.27], [-7.57, 4.38, 6.84], [-1.89, 5.46, 7.9], [-1.89, 3.28, 8.47], [-1.89, 5.47, 10.16], [-3.79, 0.0, 10.72], [-7.57, 4.37, 11.78], [0.0, 6.56, 13.14], [-7.57, 4.37, 14.18], [-1.89, 5.46, 14.74], [0.0, 4.37, 16.46], [-1.89, 5.46, 17.01], [-1.89, 3.28, 18.06], [-1.89, 5.46, 19.42], [-3.79, 0.0, 20.47], [-0.0, 4.37, 21.03], [-0.0, 0.0, 22.74], [-0.0, 4.36, 23.27], [-1.91, 5.4, 24.35], [-5.6, 4.57, 50.79], [-1.97, 4.57, 50.78], [-5.69, 0.14, 49.89], [-1.9, 0.15, 49.89], [-3.79, 1.52, 49.96], [-3.78, 3.81, 49.69], [-7.56, 3.98, 49.5], [-0.0, 1.44, 49.39], [-3.79, 4.64, 47.56], [-3.79, 0.52, 47.73], [-0.01, 0.55, 47.33], [-0.01, 4.82, 47.26], [-5.64, 3.72, 46.38], [-1.94, 3.73, 46.38], [-5.73, 1.33, 46.3], [-1.85, 1.33, 46.3], [-5.63, 4.61, 44.15], [-1.94, 4.61, 44.15], [-5.7, 0.45, 44.06], [-1.86, 0.46, 44.06], [-3.79, 1.52, 43.11], [-3.79, 3.82, 43.07], [-0.0, 3.82, 42.93], [-7.57, 1.38, 42.88], [-3.79, 4.66, 40.97], [-3.79, 0.54, 40.92], [-0.01, 0.54, 40.79], [-0.0, 4.8, 40.74], [-5.65, 3.73, 39.79], [-1.92, 3.73, 39.79], [-5.73, 1.33, 39.7], [-1.85, 1.33, 39.7], [-5.63, 4.61, 37.55], [-1.94, 4.61, 37.55], [-5.7, 0.45, 37.46], [-1.86, 0.46, 37.46], [-3.79, 1.52, 36.51], [-3.79, 3.82, 36.47], [-0.0, 3.82, 36.33], [-7.57, 1.38, 36.28], [-3.79, 4.66, 34.37], [-3.79, 0.54, 34.32], [-0.01, 0.54, 34.19], [-0.0, 4.8, 34.14], [-5.65, 3.73, 33.19], [-1.92, 3.73, 33.19], [-5.73, 1.33, 33.1], [-1.85, 1.33, 33.1], [-5.69, 4.59, 30.93], [-1.89, 4.59, 30.93], [-5.74, 0.42, 30.86], [-1.84, 0.42, 30.87], [-3.79, 1.54, 30.04], [-3.79, 3.83, 29.91], [-0.0, 3.81, 29.51], [-0.0, 1.38, 29.71], [-3.79, 4.73, 27.83], [-3.79, 0.58, 27.84], [-0.0, 0.58, 27.58], [-0.0, 4.84, 27.3], [-5.69, 3.5, 27.26], [-1.89, 3.51, 27.25], [-5.69, 1.31, 26.58], [-1.88, 1.31, 26.57]], "largest_force_eV_per_A": 0.026}, "run_times": ["structure search with the learned potential PET-MAD and D3 (136 atoms): 245 s on 16 vCPUs (AMD EPYC).", "r²SCAN+rVV10 potentials and edges of a bulk crystal in our DFT code, 2 runs (6 to 16 atoms): 9 to 11 s each on 16 vCPUs (AMD EPYC).", "HSE06 band edges of a bulk crystal in our DFT code, 2 runs (6 to 16 atoms): 9 to 11 s each on 16 vCPUs (AMD EPYC).", "r²SCAN+rVV10 relaxation of a slab in our DFT code, 3 runs (64 to 136 atoms): 38 to 541 s each on 16 vCPUs (AMD EPYC, Intel Xeon).", "r²SCAN+rVV10 single point of a slab in our DFT code, 3 runs (64 to 136 atoms): 17 to 342 s each on 16 vCPUs (AMD EPYC, Intel Xeon)."]}